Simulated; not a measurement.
{"material": "amorphous Mg₅₇Si₂₉Al₁₄ oxide", "family": "silicate, aluminate and oxynitride glasses", "design": {"Al": 14, "Mg": 57, "Sr": 0, "La": 0, "Y": 0, "Sc": 0, "Ta": 0, "Ti": 0, "nitrogen": 0}, "nominal_atomic_percent": {"Mg": 24.15, "Si": 12.29, "Al": 5.93, "O": 57.63}, "method": "One small cell of this glass, which a learned potential quenched from the melt. r²SCAN in the DFT code relaxed the atoms without spin, in a cell whose volume the potential had set, and HSE06 was run on the result. A gap lies between a cell's highest filled and lowest empty levels at Γ, so tail and defect states count. The formation energy is from the elements' crystals and O₂ and N₂ molecules, with no correction. The quench is many orders of magnitude faster than any real melt's, and the glass has no hydrogen or pores, so a deposited film may be denser or lighter. This composition may crystallise or unmix when it is really melted.", "check_against_measurements": "None of these values has been checked against measurements.", "atoms_in_the_cell": {"Al": 4, "Mg": 19, "O": 45, "Si": 10}, "shows_crystalline_order": false, "formation_energy_ev_per_atom": -2.93, "r2scan_gap_ev": 4.099, "hse06_gap_ev": 5.14, "relaxation": {"converged": true, "steps": 5, "energy_change_ev": -0.056, "largest_force_left_ev_per_angstrom": 0.024}, "structure_from_the_learned_potential": {"cubic_cell_side_angstrom": 9.803, "positions_angstrom": {"Al": [[5.414, 3.894, 0.312], [3.706, 2.579, 8.093], [3.306, 7.562, 4.08], [1.819, 4.277, 7.204]], "Mg": [[3.672, 4.755, 4.981], [7.211, 3.365, 2.877], [9.251, 7.745, 1.323], [0.596, 4.258, 9.676], [7.847, 2.036, 0.522], [3.222, 5.348, 1.629], [1.426, 2.523, 2.702], [6.236, 3.773, 6.11], [7.307, 5.783, 0.152], [4.467, 0.112, 4.741], [5.543, 0.102, 8.162], [4.409, 7.203, 9.353], [9.317, 1.744, 7.576], [2.071, 2.135, 5.487], [1.408, 1.571, 9.564], [1.263, 9.569, 3.765], [8.431, 8.128, 8.308], [9.201, 3.141, 5.109], [3.697, 0.201, 1.733]], "O": [[2.059, 1.19, 1.48], [7.944, 4.686, 5.766], [4.623, 7.933, 5.192], [5.031, 5.527, 6.284], [1.058, 0.532, 7.918], [2.281, 3.306, 8.865], [7.033, 3.772, 0.958], [2.461, 8.099, 7.874], [0.661, 1.614, 4.255], [4.862, 8.756, 0.666], [8.033, 0.005, 7.373], [2.804, 0.341, 5.923], [3.592, 0.767, 8.328], [5.696, 0.651, 6.231], [1.227, 5.616, 8.292], [3.154, 9.062, 3.271], [1.322, 4.366, 1.79], [9.414, 9.091, 2.705], [9.466, 2.514, 9.423], [5.285, 2.998, 8.623], [0.29, 7.893, 9.375], [7.82, 0.037, 4.684], [9.04, 5.753, 1.262], [6.72, 0.536, 9.787], [7.032, 7.197, 5.947], [9.512, 6.831, 6.138], [9.021, 3.912, 3.297], [7.95, 1.583, 2.457], [5.297, 7.907, 7.759], [3.328, 3.351, 6.554], [1.852, 5.327, 5.682], [7.988, 6.104, 8.113], [7.46, 7.846, 0.313], [4.32, 3.542, 1.686], [3.007, 3.086, 3.899], [4.808, 1.275, 3.067], [6.809, 9.054, 2.467], [7.765, 2.232, 6.152], [5.604, 3.564, 4.094], [2.633, 6.754, 0.316], [0.344, 6.208, 3.599], [0.63, 3.116, 6.619], [3.496, 5.997, 3.421], [1.733, 7.846, 4.91], [5.26, 5.622, 0.219]], "Si": [[0.008, 5.059, 2.515], [4.442, 2.826, 3.169], [6.448, 9.01, 0.882], [7.306, 0.668, 6.072], [0.897, 6.509, 5.114], [1.606, 7.098, 8.911], [8.096, 6.083, 6.502], [8.065, 0.114, 3.096], [5.445, 7.108, 6.339], [2.446, 9.7, 7.438]]}}, "structure_relaxed_by_dft": {"cubic_cell_side_angstrom": 9.803, "positions_angstrom": {"Al": [[5.398, 3.906, 0.35], [3.701, 2.598, 8.13], [3.312, 7.552, 4.063], [1.808, 4.271, 7.211]], "Mg": [[3.672, 4.763, 4.995], [7.234, 3.366, 2.876], [9.236, 7.742, 1.313], [0.59, 4.268, 9.688], [7.83, 2.036, 0.532], [3.233, 5.359, 1.633], [1.443, 2.529, 2.713], [6.27, 3.799, 6.031], [7.292, 5.782, 0.146], [4.458, 0.087, 4.731], [5.517, 0.084, 8.156], [4.403, 7.213, 9.347], [9.313, 1.75, 7.581], [2.075, 2.139, 5.503], [1.385, 1.58, 9.589], [1.26, 9.574, 3.774], [8.408, 8.118, 8.297], [9.226, 3.121, 5.096], [3.686, 0.208, 1.731]], "O": [[2.055, 1.194, 1.488], [7.975, 4.705, 5.723], [4.619, 7.916, 5.189], [5.07, 5.516, 6.269], [1.056, 0.554, 7.934], [2.261, 3.31, 8.878], [7.028, 3.788, 0.963], [2.472, 8.115, 7.893], [0.683, 1.617, 4.263], [4.854, 8.76, 0.661], [8.026, 0.011, 7.367], [2.792, 0.335, 5.919], [3.597, 0.779, 8.327], [5.698, 0.629, 6.218], [1.232, 5.625, 8.295], [3.155, 9.055, 3.263], [1.342, 4.375, 1.797], [9.415, 9.097, 2.686], [9.441, 2.527, 9.424], [5.274, 2.985, 8.685], [0.272, 7.895, 9.362], [7.832, 0.029, 4.682], [9.064, 5.748, 1.253], [6.724, 0.523, 9.783], [7.044, 7.21, 5.94], [9.526, 6.84, 6.161], [9.053, 3.886, 3.272], [7.943, 1.575, 2.462], [5.308, 7.885, 7.752], [3.332, 3.353, 6.58], [1.849, 5.324, 5.692], [7.977, 6.088, 8.096], [7.439, 7.835, 0.306], [4.3, 3.543, 1.703], [3.025, 3.081, 3.924], [4.803, 1.268, 3.063], [6.8, 9.05, 2.456], [7.761, 2.226, 6.137], [5.621, 3.562, 4.075], [2.621, 6.774, 0.323], [0.341, 6.202, 3.605], [0.63, 3.108, 6.621], [3.5, 5.982, 3.427], [1.74, 7.846, 4.893], [5.236, 5.63, 0.234]], "Si": [[0.024, 5.059, 2.514], [4.444, 2.818, 3.177], [6.437, 9.004, 0.879], [7.304, 0.66, 6.063], [0.906, 6.512, 5.119], [1.599, 7.11, 8.912], [8.106, 6.091, 6.481], [8.057, 0.1, 3.09], [5.458, 7.101, 6.322], [2.441, 9.718, 7.442]]}}, "run_times": ["a learned potential's quench at 7 K/ps in LAMMPS, 4 melts to a run, 4 runs (399 to 401 atoms): 4,291 to 7,283 s each on 4 vCPUs (AMD EPYC).", "a learned potential's quench of 6 small cells in LAMMPS (78 atoms): 343 s on 4 vCPUs (AMD EPYC).", "r²SCAN relaxation, 6 runs (78 to 80 atoms): 10 to 43 s each on 16 vCPUs (AMD EPYC).", "r²SCAN single point, 6 runs (78 to 80 atoms): 7 to 17 s each on 16 vCPUs (AMD EPYC).", "HSE06 single point, 6 runs (78 to 80 atoms): 17 to 48 s each on 16 vCPUs (AMD EPYC, Intel Xeon)."]}